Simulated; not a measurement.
{"series": "Local modes of N_P–O_P(+1) across hosts", "what_changes": "the host", "about": "These values are gathered from the members' own records, and the series may have further members that aren't given here. A pair of members is compared in the methods that have both. The methods disagree on it if two put it in opposite orders, each by more than any stated margin, and it's otherwise too close to tell if one is within that margin. Signs are counted likewise. A percentage is null where the mean size is within the margin. Agreement between methods doesn't show that they're right.", "quantities": [{"quantity": "the harmonic wavenumber of the highest local vibrational mode of the defect's light atoms and their neighbours, in cm⁻¹", "methods_and_checks": ["Plane-wave PAW DFT in VASP, by finite displacements, in cells of 64 to 224 sites. Each method relaxes the defect itself, on one fixed lattice. A mode counts as local only outside the host's phonon bands, so a defect with none may still vibrate faster than one whose mode lies in a gap between them. Another method's value is for the mode that is highest in r²SCAN, though it may not be that method's own highest. It's r²SCAN's value times their ratio, which may be from a smaller cell or fewer k-points. A small v is a vacancy. For modes of heavier atoms, r²SCAN passed a check against 45 measured lines in semiconductors, with none in an oxide. It found no mode for one. Its harmonic values of the rest were 2.0% off on average and 9% at worst, and its changes between defects in one host were 8% off, with the right sign in 269 of the 270 that were over 3%. HSE06 was about 2% off, and PBEsol and RPBE 3 to 4% too low."], "members": [{"member": "zinc-blende GaP", "note": "In r²SCAN it lies 39% above the host's phonon bands. The light atom with the largest share is N (91%), which is nearest to Ga at 1.96 Å and Ga at 2.09 Å.", "r²SCAN": 553.0, "HSE06": 561.0, "PBEsol": 533.0, "RPBE": 530.0}, {"member": "zinc-blende InP", "note": "In r²SCAN it lies 43% above the host's phonon bands. The light atom with the largest share is N (94%), which is nearest to In at 2.17 Å and In at 2.28 Å. Its form may be metastable in r²SCAN.", "r²SCAN": 488.0, "HSE06": 505.0, "PBEsol": 477.0, "RPBE": 474.0}], "agreement": {"margin": 10.0, "all methods": {"on_each_member's_sign": {"agree": 2, "disagree": 0}, "on_each_pair's_order": {"agree": 1, "disagree": 0}}, "HSE06 against r²SCAN": {"on_each_member's_sign": {"agree": 2, "disagree": 0}, "on_each_pair's_order": {"agree": 1, "disagree": 0}, "mean_difference": 12.5, "mean_absolute_difference_as_percent_of_the_mean_size": 2.4, "mean_absolute_difference_in_changes_between_members_as_percent_of_their_mean_size": 13.8}, "PBEsol against r²SCAN": {"on_each_member's_sign": {"agree": 2, "disagree": 0}, "on_each_pair's_order": {"agree": 1, "disagree": 0}, "mean_difference": -15.5, "mean_absolute_difference_as_percent_of_the_mean_size": 3.0, "mean_absolute_difference_in_changes_between_members_as_percent_of_their_mean_size": 13.8}, "RPBE against r²SCAN": {"on_each_member's_sign": {"agree": 2, "disagree": 0}, "on_each_pair's_order": {"agree": 1, "disagree": 0}, "mean_difference": -18.5, "mean_absolute_difference_as_percent_of_the_mean_size": 3.6, "mean_absolute_difference_in_changes_between_members_as_percent_of_their_mean_size": 13.8}}}]}